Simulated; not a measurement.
{"series": "Wet etching by OH⁻, with 3 further water molecules: A bond across the dimer of a nine-atom cage cut from Si(100) and capped with H", "what_changes": "the centre's groups", "about": "These values are gathered from the members' own records, and the series may have further members that aren't given here. A pair of members is compared in the methods that have both. The methods disagree on it if two put it in opposite orders, each by more than any stated margin, and it's otherwise too close to tell if one is within that margin. Signs are counted likewise. A percentage is null where the mean size is within the margin. Agreement between methods doesn't show that they're right.", "quantities": [{"quantity": "the free-energy barrier at 25 °C, in kJ/mol, as the largest rise from the separate reactants, their complex or an intermediate", "methods_and_checks": ["Each cluster is a free molecule, whose name gives the bond that breaks after a dash, or as atoms 1 and 2 of its SMILES, and one step's rate isn't a film's etch rate. The functionals' values are def2-TZVPD single points by PySCF 2.15.1, in SMD water unless another continuum is named, on B3LYP-D4's structures, which a learned potential proposed, and with B3LYP-D4's vibrations. Any CCSD(T) is Psi4 1.11's DLPNO, with MP2's correction to the basis limit and ωB97M-V's solvation. The separate reactants are the cluster alone, and the etchant with its waters, each at 1 mol/L but for water, which is pure. Every method's barrier is along the path whose top is the lowest found by ωB97M-V, though it may start from a minimum beside that path, and every method's highest free energy is on that same path, which needn't be the lowest by the other methods. These calculations missed their check against measurements. ωB97M-V's barriers are 13 kJ/mol (17%) off on average for molecules in water, and order 49 of 53 clearly different pairs rightly, but its differences are about as far off as the measured ones are large. Against films' etch rates it's 27 kJ/mol (30%) off for Si, Ge and their compounds, and 44 (54%) too low for metals' oxides. It orders only 24 of 35 clear pairs of films rightly, and wrongly makes nitride faster than silica in dilute HF, and Ge slower than Si in H₂O₂.", "Water's own path also runs in such a bath, so a barrier above water's doesn't mean that this etchant slows the step."], "members": [{"member": "SiH–Si across the dimer of a nine-atom cage cut from Si(100) and capped with H", "note": "Associative.", "ωB97M-V": 48.5, "PBE0-D3(BJ)": 52.9, "r²SCAN-D4": 48.5, "LC-ωPBE-D3(BJ)": 62.4, "ωB97M-V in C-PCM": 42.8}, {"member": "Si(OH)–Si across the dimer of a nine-atom cage cut from Si(100) and capped with H", "note": "Direct. Its record lists a doubt.", "ωB97M-V": 65.6, "PBE0-D3(BJ)": 71.8, "r²SCAN-D4": 66.7, "LC-ωPBE-D3(BJ)": 69.9, "ωB97M-V in C-PCM": 64.1}, {"member": "SiF–Si across the dimer of a nine-atom cage cut from Si(100) and capped with H", "note": "Associative.", "ωB97M-V": 37.4, "PBE0-D3(BJ)": 42.4, "r²SCAN-D4": 32.8, "LC-ωPBE-D3(BJ)": 42.5, "ωB97M-V in C-PCM": 40.0}], "agreement": {"margin": 4.0, "all methods": {"on_each_member's_sign": {"agree": 3, "disagree": 0}, "on_each_pair's_order": {"agree": 2, "disagree": 0, "too_close_to_tell": 1}}, "PBE0-D3(BJ) against ωB97M-V": {"on_each_member's_sign": {"agree": 3, "disagree": 0}, "on_each_pair's_order": {"agree": 3, "disagree": 0}, "mean_difference": 5.2, "mean_absolute_difference_as_percent_of_the_mean_size": 10.3, "mean_absolute_difference_in_changes_between_members_as_percent_of_their_mean_size": 6.4}, "r²SCAN-D4 against ωB97M-V": {"on_each_member's_sign": {"agree": 3, "disagree": 0}, "on_each_pair's_order": {"agree": 3, "disagree": 0}, "mean_difference": -1.17, "mean_absolute_difference_as_percent_of_the_mean_size": 3.8, "mean_absolute_difference_in_changes_between_members_as_percent_of_their_mean_size": 20.2}, "LC-ωPBE-D3(BJ) against ωB97M-V": {"on_each_member's_sign": {"agree": 3, "disagree": 0}, "on_each_pair's_order": {"agree": 3, "disagree": 0}, "mean_difference": 7.77, "mean_absolute_difference_as_percent_of_the_mean_size": 15.4, "mean_absolute_difference_in_changes_between_members_as_percent_of_their_mean_size": 34.0}, "ωB97M-V in C-PCM against ωB97M-V": {"on_each_member's_sign": {"agree": 3, "disagree": 0}, "on_each_pair's_order": {"agree": 2, "disagree": 0, "too_close_to_tell": 1}, "mean_difference": -1.53, "mean_absolute_difference_as_percent_of_the_mean_size": 6.5, "mean_absolute_difference_in_changes_between_members_as_percent_of_their_mean_size": 29.4}}}, {"quantity": "the path's highest free energy above the separate reactants at 25 °C, in kJ/mol", "methods_and_checks": ["Each cluster is a free molecule, whose name gives the bond that breaks after a dash, or as atoms 1 and 2 of its SMILES, and one step's rate isn't a film's etch rate. The functionals' values are def2-TZVPD single points by PySCF 2.15.1, in SMD water unless another continuum is named, on B3LYP-D4's structures, which a learned potential proposed, and with B3LYP-D4's vibrations. Any CCSD(T) is Psi4 1.11's DLPNO, with MP2's correction to the basis limit and ωB97M-V's solvation. The separate reactants are the cluster alone, and the etchant with its waters, each at 1 mol/L but for water, which is pure. Every method's barrier is along the path whose top is the lowest found by ωB97M-V, though it may start from a minimum beside that path, and every method's highest free energy is on that same path, which needn't be the lowest by the other methods. These calculations missed their check against measurements. ωB97M-V's barriers are 13 kJ/mol (17%) off on average for molecules in water, and order 49 of 53 clearly different pairs rightly, but its differences are about as far off as the measured ones are large. Against films' etch rates it's 27 kJ/mol (30%) off for Si, Ge and their compounds, and 44 (54%) too low for metals' oxides. It orders only 24 of 35 clear pairs of films rightly, and wrongly makes nitride faster than silica in dilute HF, and Ge slower than Si in H₂O₂.", "Water's own path also runs in such a bath, so a barrier above water's doesn't mean that this etchant slows the step."], "members": [{"member": "SiH–Si across the dimer of a nine-atom cage cut from Si(100) and capped with H", "ωB97M-V": 48.5, "PBE0-D3(BJ)": 52.9, "r²SCAN-D4": 48.5, "LC-ωPBE-D3(BJ)": 62.4, "ωB97M-V in C-PCM": 42.8}, {"member": "Si(OH)–Si across the dimer of a nine-atom cage cut from Si(100) and capped with H", "ωB97M-V": 46.2, "PBE0-D3(BJ)": 50.7, "r²SCAN-D4": 41.7, "LC-ωPBE-D3(BJ)": 54.8, "ωB97M-V in C-PCM": 42.3}, {"member": "SiF–Si across the dimer of a nine-atom cage cut from Si(100) and capped with H", "ωB97M-V": 37.4, "PBE0-D3(BJ)": 42.4, "r²SCAN-D4": 32.8, "LC-ωPBE-D3(BJ)": 42.5, "ωB97M-V in C-PCM": 40.0}], "agreement": {"margin": 4.0, "all methods": {"on_each_member's_sign": {"agree": 3, "disagree": 0}, "on_each_pair's_order": {"agree": 0, "disagree": 0, "too_close_to_tell": 3}}, "PBE0-D3(BJ) against ωB97M-V": {"on_each_member's_sign": {"agree": 3, "disagree": 0}, "on_each_pair's_order": {"agree": 2, "disagree": 0, "too_close_to_tell": 1}, "mean_difference": 4.63, "mean_absolute_difference_as_percent_of_the_mean_size": 10.5, "mean_absolute_difference_in_changes_between_members_as_percent_of_their_mean_size": 5.4}, "r²SCAN-D4 against ωB97M-V": {"on_each_member's_sign": {"agree": 3, "disagree": 0}, "on_each_pair's_order": {"agree": 2, "disagree": 0, "too_close_to_tell": 1}, "mean_difference": -3.03, "mean_absolute_difference_as_percent_of_the_mean_size": 6.9, "mean_absolute_difference_in_changes_between_members_as_percent_of_their_mean_size": 41.4}, "LC-ωPBE-D3(BJ) against ωB97M-V": {"on_each_member's_sign": {"agree": 3, "disagree": 0}, "on_each_pair's_order": {"agree": 2, "disagree": 0, "too_close_to_tell": 1}, "mean_difference": 9.2, "mean_absolute_difference_as_percent_of_the_mean_size": 20.9, "mean_absolute_difference_in_changes_between_members_as_percent_of_their_mean_size": 79.3}, "ωB97M-V in C-PCM against ωB97M-V": {"on_each_member's_sign": {"agree": 3, "disagree": 0}, "on_each_pair's_order": {"agree": 0, "disagree": 0, "too_close_to_tell": 3}, "mean_difference": -2.33, "mean_absolute_difference_as_percent_of_the_mean_size": 9.2, "mean_absolute_difference_in_changes_between_members_as_percent_of_their_mean_size": 74.8}}}]}